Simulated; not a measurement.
{"material": "Fm-3m PtIn₂(110) on Fddd BaAu₂P₄(001)", "family": "metals on semiconductors and insulators", "design": {"substrate": "BaAu2P4", "film": "PtIn2", "fit": 1}, "method": "One abrupt interface between two stoichiometric slabs in vacuum, at 0 K, with the film strained to the substrate. Indices are on the axes of each space group's standard setting. Each crystal was relaxed beforehand in r²SCAN+rVV10 in VASP. The learned potential PET-MAD ranked its faces and endings, and with D3 chose the arrangement, and but for magnetic metals and some other magnets set the film's thinning and inner displacements and each slab's far face, which DFT holds as they are. r²SCAN+rVV10 in our DFT code (PAW, 480 eV, dipole correction) relaxed up to 6 Å on each side of the interface, and the same atoms of each slab alone, for up to three pairs of endings. The values are those of the pair with the highest work of separation less the cost of its two cuts, which is the potential's less what the bare slabs gain in DFT. A further search with PET-MAD and D3 then tried BaAu₂P₄(001) with another cut, which needs a doubled cell. Its best pair of endings was relaxed in the same way, with its next if that was within 0.5 J/m², unless the potential put them over 1.5 J/m² behind the first search's best. They're ranked against single points of the first search's leading pair on that build, whose relaxed bare film they use where they share it. In that ranking the cuts' costs are from the bare slabs' DFT energies, with the potential's allowance for one face of a slab having relaxed more than the other. Any lead of under 0.4 J/m² then counts as a tie. Band edges are those of the unstrained bulk crystals in HSE06, plus any spin–orbit shift, lined up by the atoms' potentials in each slab's middle, and followed to the interface along any field there. The spin–orbit shifts of BaAu₂P₄ are from r²SCAN in VASP.", "check_against_measurements": {"summary": "The barriers were compared with published measurements on 249 pairs, whatever face was measured and with a pair's two barriers related by its measured gap, and were 0.45 eV off for electrons and 0.53 for holes (root mean square), with the largest misses on wide gaps. Their differences between two substrates under one metal beat predicting none, though for electrons only narrowly without the gaps of over 5 eV, but those between two metals on one substrate didn't: they were 0.44 eV off against 0.38, though 70% of those measured at 0.2 eV or more had the right sign. The works were compared with those of 62 pairs, mostly from liquid drops on ceramics or glass and then raised by 28% (the median by which the solid metals' calculated surface energies exceed their liquids' measured surface tensions), and were 0.76 J/m² too high on average, most of all on nitrides, SiC and diamond, and their differences were worse than predicting none (1.04 against 0.54 J/m²). The dipole is unchecked. Where two metals' barriers were calculated to differ by 0.65 eV or more, the measured difference was typically a third of that, so a ranking of metals is the calculation's, and may not hold in real contacts. The 25 electron barriers that were calculated at 0.6 eV or less, with 1.5 eV or more for holes, were 0.5 eV too low on average. About a fifth of the library was added after this comparison: most of its magnets, ordered alloys and semimetals, every crystal of over 24 atoms, and those with Pr, Nd or a noble gas. Eleven electron barriers with those metals, seven of them Cr's, were then 0.77 eV off, or 0.43 without Cr on BN, which was 2.2 eV too low. Three more were stopped unfinished.", "properties": {"electron barrier": {"bar": "missed, with an error in a change of substrate of 0.63 eV, against a bar of 0.40 and 1.31 for predicting no change", "least_change_taken_as_resolved": "0.65 eV"}, "hole barrier": {"bar": "missed, with an error in a change of substrate of 0.80 eV, against a bar of 0.40 and 1.71 for predicting no change", "least_change_taken_as_resolved": "0.8 eV"}}, "failed": {"a barrier's change between two metals on one substrate": "an error of 0.44 eV, against a bar of 0.40 and 0.38 for predicting no change", "work of separation": "an error in a change of 1.04 J/m², against a bar of 0.45 and 0.54 for predicting no change"}}, "known_limit": "Against measurements of liquid metals on crystals with a gap, this method's works of separation did worse than predicting no change. They are those of ideal, clean faces, and can be many times the measured ones, above all on diamond, SiC and nitrides. Our DFT code often warns that a k-mesh, which is shifted off Γ, lacks the crystal's symmetry. For 107 bulk crystals with that warning, the HSE06 gaps were within 0.1 eV of VASP's. Its effect on the slabs is untested.", "warnings": ["Nothing tests how far the two crystals would react in time, or whether this interface could be grown. Other faces, endings or oxygen contents can give very different values."], "caution": "Some of these results are doubtful; see the notes after them.", "substrate": {"formula": "BaAu2P4", "space_group": "Fddd", "lattice_lengths_A": [6.518, 8.895, 21.862], "face": "(001)", "cells_in_the_ending": 1, "outer_planes_before_relaxing": "AuP₂, Ba at 1.9 Å", "on_the_relaxed_bare_face": "each element's outermost atom lies at a depth of 0.0 Å for P, 0.3 Å for Au and 2.0 Å for Ba", "hse06_gap_eV": 0.75, "r2scan_rvv10_gap_without_spin_orbit_coupling_eV": 0.48, "spin_orbit_coupling_included": true, "bare_ionisation_energy_eV": null, "bare_electron_affinity_eV": null}, "film": {"formula": "PtIn2", "space_group": "Fm-3m", "lattice_lengths_A": [6.387, 6.387, 6.387], "face": "(110)", "cells_in_the_ending": 1, "outer_planes_before_relaxing": "PtIn₂, PtIn₂ at 2.3 Å", "on_the_relaxed_bare_face": "each element's outermost atom lies at a depth of 0.0 Å for In and 0.2 Å for Pt", "note": "The lattice lengths are the unstrained crystal's, and the bare levels the strained film's.", "bare_work_function_eV": 4.48}, "fit": "2 cells of PtIn₂(110) on 2 of BaAu₂P₄(001), with [001] along [100], in 58.0 Å² and 106 atoms; the film is strained by +2.1% and −1.5% in the plane and −0.2% along its normal", "values": {"electron_barrier_eV": 0.44, "hole_barrier_eV": 0.32, "work_of_separation_J_per_m2": 1.47, "shortest_distance_across_A": 2.41, "interface_dipole_eV": null}, "standard_errors": {"work_of_separation_J_per_m2": 0.31, "electron_barrier_eV": 0.22, "hole_barrier_eV": 0.22, "interface_dipole_eV": null, "shortest_distance_across_A": 0.04}, "definitions": {"electron_barrier_eV": "The substrate's conduction edge less the Fermi level.", "hole_barrier_eV": "The Fermi level less the substrate's valence edge.", "work_of_separation_J_per_m2": "The energy to part the interface into two relaxed slabs, with the film still strained.", "shortest_distance_across_A": "The shortest distance between an atom of the substrate and one of the film.", "interface_dipole_eV": "How far joining raises the film's levels against the substrate's, from where a common vacuum level puts them.", "standard_errors": "Rough allowances for tied endings, a field in a slab, charge in r²SCAN's bands or a semimetal's gap on the k-mesh. They aren't statistical, and leave out the method's own error."}, "search": ["the learned potential PET-MAD, with D3's dispersion, relaxed 32 placings in its first search and 32 more in its further one, and has a work of separation of 1.65 J/m² for the reported placing", "BaAu₂P₄ ends, before relaxing and in one cell of its face, in AuP₂, Ba at 1.9 Å", "PtIn₂ ends, before relaxing and in one cell of its face, in PtIn₂, PtIn₂ at 2.3 Å"], "other_endings": null, "bonding": "shortest distance across 2.41 Å (Pt–P, the film's atom first); contacts within 1.17 times their covalent radii and 0.7 Å of both atoms' shortest: Pt–P 5.2 per nm² at 2.41–2.50 Å, In–P 5.2 per nm² at 2.68–2.88 Å, Pt–Au 1.7 per nm² at 2.82 Å, In–Au 6.9 per nm² at 2.85–3.04 Å", "structure": {"cell_A": [[-3.852, 5.257, 0.0], [-7.175, -5.257, 0.0], [0.0, 0.0, 53.76]], "symbols": "Au P P Ba P P Au Au P P Ba P P Au Au P P Ba P P Au Au P P Ba P P Au Au P P Ba P P Au Au P P Ba P P Au Au P P Ba P P Au Au P P Ba P P Au Au P P Ba P P Au Au P P Ba P P Au Pt In In Pt In In Pt In In Pt In In Pt In In Pt In In Pt In In Pt In In Pt In In Pt In In Pt In In Pt In In", "substrate_atoms": 70, "positions_from_the_learned_potential_A": [[-11.01, -0.01, 7.38], [-3.68, 2.93, 7.57], [-7.3, -2.95, 7.59], [-2.74, -0.0, 9.18], [-6.94, -3.55, 10.93], [-4.09, 3.55, 10.93], [-9.1, -2.63, 11.08], [-8.27, -0.0, 12.79], [-4.92, 0.92, 12.97], [-6.1, -0.92, 12.97], [-1.93, 2.63, 14.68], [-6.57, -0.29, 16.39], [-4.45, 0.29, 16.39], [-6.34, -2.63, 16.57], [-1.93, 2.63, 18.25], [-1.7, 0.29, 18.43], [-9.33, -0.29, 18.43], [-4.68, 2.63, 20.15], [-8.86, -0.92, 21.86], [-2.17, 0.92, 21.86], [-7.17, -5.26, 22.04], [-4.68, 2.63, 23.72], [-8.51, -1.7, 23.9], [-2.52, 1.7, 23.9], [-5.51, -0.0, 25.61], [-2.99, 2.34, 27.32], [-8.04, -2.34, 27.32], [-2.76, 0.0, 27.5], [-0.06, -0.01, 29.17], [-3.63, 2.92, 29.37], [-7.41, -2.93, 29.36], [-8.31, -0.01, 30.87], [-7.19, -3.45, 32.8], [-4.1, 3.89, 32.96], [-9.03, -2.0, 33.24], [-5.5, -0.01, 7.38], [-5.34, -2.33, 7.57], [-5.64, 2.3, 7.59], [-8.26, -0.0, 9.18], [-5.28, 1.71, 10.93], [-5.75, -1.71, 10.93], [-7.44, 2.63, 11.08], [-2.76, -0.0, 12.79], [-6.58, -4.33, 12.97], [-4.44, 4.33, 12.97], [-3.59, -2.63, 14.68], [-1.06, -0.29, 16.39], [-9.97, 0.29, 16.39], [-4.68, 2.63, 16.57], [-7.44, 2.63, 18.25], [-7.21, 0.29, 18.43], [-3.82, -0.29, 18.43], [-6.34, -2.63, 20.15], [-3.35, -0.92, 21.86], [-7.68, 0.92, 21.86], [-5.51, 0.0, 22.04], [-6.34, -2.63, 23.72], [-3.0, -1.7, 23.9], [-8.03, 1.7, 23.9], [0.0, 0.0, 25.61], [-4.65, -2.91, 27.32], [-6.38, 2.91, 27.32], [-8.27, 0.0, 27.5], [-5.46, -0.01, 29.19], [-5.29, -2.34, 29.36], [-5.74, 2.32, 29.36], [-2.69, -0.06, 31.27], [-4.79, 1.75, 33.01], [-5.36, -2.17, 33.0], [-7.13, 1.91, 33.11], [-4.61, 1.81, 46.26], [-3.75, 4.39, 46.38], [-1.89, 1.85, 46.37], [-0.89, 0.49, 44.15], [-3.64, 0.49, 44.09], [-5.57, 3.13, 44.1], [-4.61, 1.81, 41.87], [-3.79, 4.45, 41.87], [-1.85, 1.8, 41.87], [-0.88, 0.49, 39.62], [-3.64, 0.51, 39.65], [-5.56, 3.12, 39.62], [-4.57, 1.83, 37.4], [-3.78, 4.53, 37.28], [-1.86, 1.73, 37.36], [-0.72, 0.34, 34.68], [-3.61, 0.55, 35.09], [-5.66, 3.18, 35.32], [-8.2, -0.82, 46.26], [-7.33, 1.76, 46.38], [-5.47, -0.77, 46.37], [-4.48, -2.14, 44.15], [-7.23, -2.14, 44.09], [-9.16, 0.5, 44.1], [-8.2, -0.82, 41.87], [-7.37, 1.82, 41.87], [-5.43, -0.83, 41.87], [-4.48, -2.13, 39.68], [-7.25, -2.13, 39.63], [-9.16, 0.48, 39.63], [-8.21, -0.83, 37.39], [-7.4, 1.82, 37.43], [-5.42, -0.76, 37.45], [-4.55, -2.06, 35.26], [-7.19, -2.33, 35.38], [-8.95, 0.37, 34.99]], "relaxed_positions_A": [[-11.01, -0.01, 7.38], [-3.68, 2.93, 7.57], [-7.3, -2.95, 7.59], [-2.74, -0.0, 9.18], [-6.94, -3.55, 10.93], [-4.09, 3.55, 10.93], [-9.1, -2.63, 11.08], [-8.27, 0.0, 12.79], [-4.92, 0.92, 12.97], [-6.1, -0.92, 12.97], [-1.93, 2.63, 14.68], [-6.57, -0.29, 16.39], [-4.45, 0.29, 16.39], [-6.34, -2.63, 16.57], [-1.93, 2.63, 18.25], [-1.7, 0.29, 18.43], [-9.33, -0.29, 18.43], [-4.68, 2.63, 20.15], [-8.86, -0.92, 21.86], [-2.17, 0.92, 21.86], [-7.17, -5.26, 22.04], [-4.68, 2.63, 23.72], [-8.51, -1.7, 23.9], [-2.52, 1.7, 23.9], [-5.51, 0.0, 25.61], [-2.99, 2.34, 27.32], [-8.04, -2.34, 27.32], [-2.76, 0.0, 27.5], [-0.06, -0.01, 29.18], [-3.62, 2.91, 29.38], [-7.41, -2.92, 29.37], [-8.31, -0.03, 30.88], [-7.16, -3.49, 32.8], [-4.11, 3.87, 32.97], [-9.04, -2.09, 33.19], [-5.5, -0.01, 7.38], [-5.34, -2.33, 7.57], [-5.64, 2.3, 7.59], [-8.26, -0.0, 9.18], [-5.28, 1.71, 10.93], [-5.75, -1.71, 10.93], [-7.44, 2.63, 11.08], [-2.76, 0.0, 12.79], [-6.58, -4.33, 12.97], [-4.44, 4.33, 12.97], [-3.59, -2.63, 14.68], [-1.06, -0.29, 16.39], [-9.97, 0.29, 16.39], [-4.68, 2.63, 16.57], [-7.44, 2.63, 18.25], [-7.21, 0.29, 18.43], [-3.82, -0.29, 18.43], [-6.34, -2.63, 20.15], [-3.35, -0.92, 21.86], [-7.68, 0.92, 21.86], [-5.51, 0.0, 22.04], [-6.34, -2.63, 23.72], [-3.0, -1.7, 23.9], [-8.03, 1.7, 23.9], [0.0, 0.0, 25.61], [-4.65, -2.91, 27.32], [-6.38, 2.91, 27.32], [-8.27, 0.0, 27.5], [-5.47, -0.01, 29.21], [-5.28, -2.35, 29.38], [-5.74, 2.33, 29.38], [-2.71, -0.05, 31.26], [-4.82, 1.73, 33.02], [-5.38, -2.13, 33.01], [-7.15, 1.95, 33.11], [-4.61, 1.83, 46.29], [-3.75, 4.41, 46.41], [-1.89, 1.87, 46.41], [-0.89, 0.51, 44.19], [-3.64, 0.51, 44.13], [-5.57, 3.14, 44.13], [-4.61, 1.83, 41.91], [-3.79, 4.46, 41.91], [-1.85, 1.82, 41.91], [-0.88, 0.5, 39.63], [-3.64, 0.53, 39.68], [-5.55, 3.12, 39.64], [-4.57, 1.84, 37.4], [-3.77, 4.52, 37.32], [-1.85, 1.73, 37.37], [-0.67, 0.32, 34.72], [-3.62, 0.53, 35.11], [-5.68, 3.21, 35.34], [-8.2, -0.8, 46.29], [-7.33, 1.78, 46.41], [-5.47, -0.76, 46.41], [-4.48, -2.12, 44.19], [-7.23, -2.12, 44.13], [-9.16, 0.51, 44.13], [-8.2, -0.8, 41.91], [-7.37, 1.84, 41.91], [-5.43, -0.81, 41.91], [-4.48, -2.11, 39.71], [-7.25, -2.12, 39.66], [-9.15, 0.5, 39.65], [-8.2, -0.81, 37.41], [-7.4, 1.85, 37.46], [-5.42, -0.76, 37.49], [-4.58, -2.06, 35.28], [-7.22, -2.31, 35.38], [-8.9, 0.36, 34.99]], "largest_force_eV_per_A": 0.024}, "notes_on_the_results": {"warnings": ["Alone, the slab of BaAu₂P₄ has states deep in its gap, as a face that isn't fully reconstructed does. Its bare levels, the dipole and the work may therefore be far from a real surface's, and so may the line-up where the crystals hardly bond.", "The Fermi level has reached r²SCAN's own valence band, whose carriers hold it back, so the barriers are less sure. The edges are read just behind the relaxed atoms.", "Another arrangement ties with the reported one, so its values could have come first."], "why_null": "Values of bare_ionisation_energy_eV, bare_electron_affinity_eV, interface_dipole_eV and other_endings that aren't known to be sound are left out."}, "run_times": ["structure search with the learned potential PET-MAD and D3 (106 atoms): 182 s on 16 vCPUs (Intel Xeon).", "r²SCAN+rVV10 potentials and edges of a bulk crystal in our DFT code (14 atoms): 11 s on 16 vCPUs (AMD EPYC).", "HSE06 band edges of a bulk crystal in our DFT code (14 atoms): 13 s on 16 vCPUs (AMD EPYC).", "r²SCAN+rVV10 relaxation of a slab in our DFT code, 3 runs (36 to 106 atoms): 131 to 424 s each on 16 vCPUs (Intel Xeon).", "r²SCAN+rVV10 single point of a slab in our DFT code, 3 runs (36 to 106 atoms): 66 to 415 s each on 16 vCPUs (Intel Xeon).", "structure search with the learned potential PET-MAD and D3 (106 atoms): 190 s on 16 vCPUs (Intel Xeon).", "r²SCAN+rVV10 single point of a slab in our DFT code, 2 runs (106 atoms): 152 to 743 s each on 32 vCPUs (AMD EPYC, Intel Xeon).", "r²SCAN+rVV10 single point of a slab in our DFT code, 2 runs (70 atoms): 108 to 287 s each on 16 vCPUs (AMD EPYC, Intel Xeon).", "r²SCAN+rVV10 single point of a slab in our DFT code (36 atoms): 116 s on 8 vCPUs (Intel Xeon).", "potentials and band edges of a bulk crystal in our DFT code, in r²SCAN+rVV10 (14 atoms): 23 s on 16 vCPUs (Intel Xeon).", "r²SCAN+rVV10 relaxation of a slab in our DFT code, 2 runs (70 to 106 atoms): 77 to 474 s each on 16 vCPUs (Intel Xeon).", "energies of bare slabs, with their faces cut and relaxed, in the learned potential PET-MAD with D3 (70 atoms): 37 s on 4 vCPUs (AMD EPYC).", "HSE06 band edges of BaAu₂P₄, at listed points and over the zone, in our DFT code (14 atoms): 24 s on 16 vCPUs (Intel Xeon)."]}